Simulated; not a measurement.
{"property": "energy of slip along a plane", "host": "ZnS", "host_structure": "zinc-blende", "slip": "slip by 1/2[1 -1 0] on (1 1 0)", "series": ["The slip by 1/2[1 -1 0] on (1 1 0) in zinc-blende crystals", "Slip in zinc-blende ZnS"], "definition": "It's the generalised stacking-fault energy: the excess over the perfect crystal, for each unit of area, as the crystal above a plane slips on that below. Its highest value is the unstable fault energy, and isn't a dislocation's Peierls barrier. On the straight path the atoms and the cell relax only along the normal. Its second half mirrors its first. On the free path they also relax sideways, at right angles to the vector. No atom relaxes along the vector, and the plane keeps its smallest cell, so a lower route may exist.", "method": "r²SCAN, with plane waves and PAW, in a leaning periodic cell of 24 atoms with no vacuum, and one slip plane in its 23 Å. The learned potential PET-MAD mapped 143 shifts, up to 1.3 Å to either side of the straight path. Its lowest route gave the free path's starts. The plane waves faded out smoothly about a cutoff of 360 eV, with Gaussian smearing of 0.05 eV, and energies are taken to zero width. It was relaxed on 7×5×1 (generalised) k-points, and its energy is on 12×9×1. The DFT code's search for lower electronic states ran on each final structure, and included magnetic ones. HSE06, PBEsol and LDA repeated the highest points as single points on r²SCAN's structures, at 300, 300 and 300 eV. The structures were scaled by 0.994 for PBEsol and 0.983 for LDA, which brings the pure host to that functional's own volume. HSE06 took the coarser mesh, and its energies add r²SCAN's change from that to the finer one. There is no spin–orbit coupling, and no vibration or temperature. Neighbours are listed out to 2.85 Å, or to 1.22 times the nearest one's distance if that is more.", "known_errors": "The energy of slip hasn't been checked against measurements. Cells half as long again moved six curves' tops by 0.3% on average. A search on a wider grid, with about four times the points, found no lower unbroken path for any of 20 curves drawn at random.", "geometry_r2SCAN": {"vector_in_the_printed_cells_ang": [3.812, 0.0, 0.0], "its_length_ang": 3.812, "gap_between_the_atomic_planes_ang": 1.906}, "straight_path": {"highest_energy_mJ_per_m2": {"r2SCAN": 1162, "HSE06": 1139, "PBEsol": 1124, "LDA": 1206}, "agreement": "The methods agree on the sign. They span 82, or 7% of their mean size.", "its_share_of_the_vector": 0.5, "steepest_slope_r2SCAN_GPa": 10.52, "curve_r2SCAN": {"share_of_the_vector": [0.071, 0.143, 0.214, 0.286, 0.357, 0.429, 0.5], "energy_mJ_per_m2": [37.3, 150, 339, 594, 875, 1089, 1162], "restoring_stress_GPa": [2.75, 5.55, 8.28, 10.26, 9.72, 5.42, -0.02], "expansion_along_the_normal_ang": [-0.01, -0.04, -0.08, -0.12, -0.11, -0.02, 0.06], "gap_on_the_mesh_eV": [3.04, 3.01, 2.95, 2.81, 2.58, 2.41, 2.39], "shortest_distance_across_the_plane_ang": ["Zn–S 2.34", "S–Zn 2.37", "Zn–S 2.41", "Zn–S 2.50", "Zn–S 2.65", "S–Zn 2.88", "Zn–S 3.11"]}, "at_the_highest_point_r2SCAN": {"on_the_coarser_mesh_mJ_per_m2": 1164, "nearest_inequivalent_atoms": [{"element": "Zn", "height_ang": -1.16, "neighbours_ang": "1 S at 2.261, 2 S at 2.338", "bader_charge_e": 0.97}, {"element": "S", "height_ang": -1.02, "neighbours_ang": "1 Zn at 2.315, 2 Zn at 2.338", "bader_charge_e": -0.98}, {"element": "S", "height_ang": 0.89, "neighbours_ang": "1 Zn at 2.315, 2 Zn at 2.338", "bader_charge_e": -0.98}, {"element": "Zn", "height_ang": 1.02, "neighbours_ang": "1 S at 2.261, 2 S at 2.338", "bader_charge_e": 0.97}, {"element": "Zn", "height_ang": 2.77, "neighbours_ang": "1 S at 2.315, 2 S at 2.335, 1 S at 2.367", "bader_charge_e": 0.96}, {"element": "S", "height_ang": 2.84, "neighbours_ang": "1 Zn at 2.261, 3 Zn at 2.336", "bader_charge_e": -0.95}], "cell_ang": [[3.812, 0.0, 0.0], [0.0, 5.39, 0.0], [-1.906, 0.0, 22.931]], "atoms_ang": ["Zn 1.906 2.695 0.926", "S 0.000 4.043 0.920", "Zn 0.000 0.000 2.823", "S 1.906 1.348 2.831", "Zn 1.906 2.695 4.744", "S 0.000 4.043 4.729", "Zn 0.000 0.000 6.618", "S 1.906 1.348 6.648", "Zn 1.906 2.695 8.594", "S 0.000 4.043 8.528", "Zn 0.000 0.000 10.344", "S 1.906 1.348 10.477", "Zn 0.000 2.695 12.525", "S 1.906 4.043 12.392", "Zn 1.906 0.000 14.275", "S 0.000 1.348 14.341", "Zn 0.000 2.695 16.251", "S 1.906 4.043 16.221", "Zn 1.906 0.000 18.125", "S 0.000 1.348 18.140", "Zn 0.000 2.695 20.046", "S 1.906 4.043 20.038", "Zn 1.906 0.000 21.943", "S 0.000 1.348 21.949"]}}, "free_path": {"highest_energy_mJ_per_m2": {"r2SCAN": 1000, "HSE06": 935, "PBEsol": 1005, "LDA": 1146}, "agreement": "The methods agree on the sign. They span 211, or 21% of their mean size.", "its_share_of_the_vector": 0.5, "curve_r2SCAN": {"share_of_the_vector": [0.071, 0.143, 0.214, 0.286, 0.357, 0.429, 0.5, 0.571, 0.643, 0.714, 0.786, 0.857, 0.929], "energy_mJ_per_m2": [37.3, 149, 335, 586, 865, 986, 1000, 986, 865, 586, 335, 149, 37.3], "restoring_stress_GPa": [2.74, 5.48, 8.12, 10.11, 9.65, 1.13, -0.01, -1.13, -9.65, -10.11, -8.12, -5.48, -2.74], "expansion_along_the_normal_ang": [-0.01, -0.03, -0.07, -0.11, -0.11, 0.62, 0.76, 0.62, -0.11, -0.11, -0.07, -0.03, -0.01], "move_to_the_side_ang": [0.0, 0.0, 0.0, 0.0, 0.0, 0.0, 0.0, 0.0, 0.0, 0.0, 0.0, 0.0, 0.0], "gap_on_the_mesh_eV": [3.04, 3.01, 2.95, 2.81, 2.58, 2.83, 2.84, 2.83, 2.58, 2.81, 2.95, 3.01, 3.04], "shortest_distance_across_the_plane_ang": ["S–Zn 2.34", "Zn–S 2.36", "Zn–S 2.40", "Zn–S 2.47", "Zn–S 2.64", "S–S 3.57", "S–S 3.65", "S–S 3.57", "Zn–S 2.64", "Zn–S 2.47", "Zn–S 2.40", "Zn–S 2.36", "S–Zn 2.34"]}, "at_the_highest_point_r2SCAN": {"on_the_coarser_mesh_mJ_per_m2": 1001, "nearest_inequivalent_atoms": [{"element": "Zn", "height_ang": -1.94, "neighbours_ang": "2 S at 2.258, 1 S at 2.276", "bader_charge_e": 0.94}, {"element": "S", "height_ang": -1.47, "neighbours_ang": "2 Zn at 2.258, 1 Zn at 2.306", "bader_charge_e": -0.93}, {"element": "S", "height_ang": 0.99, "neighbours_ang": "2 Zn at 2.258, 1 Zn at 2.306", "bader_charge_e": -0.93}, {"element": "Zn", "height_ang": 1.47, "neighbours_ang": "2 S at 2.258, 1 S at 2.276", "bader_charge_e": 0.94}, {"element": "Zn", "height_ang": 2.92, "neighbours_ang": "1 S at 2.306, 2 S at 2.336, 1 S at 2.369", "bader_charge_e": 0.96}, {"element": "S", "height_ang": 3.02, "neighbours_ang": "1 Zn at 2.276, 2 Zn at 2.336, 1 Zn at 2.350", "bader_charge_e": -0.96}], "cell_ang": [[3.812, 0.0, 0.0], [0.0, 5.39, 0.0], [-1.906, -0.001, 23.63]], "atoms_ang": ["Zn 1.906 2.665 0.582", "S 0.000 4.012 0.574", "Zn 0.000 -0.029 2.477", "S 1.906 1.318 2.488", "Zn 1.906 2.660 4.402", "S 0.000 4.009 4.381", "Zn 0.000 -0.027 6.269", "S 1.906 1.326 6.315", "Zn 1.906 2.651 8.279", "S 0.000 3.999 8.183", "Zn 0.000 0.275 9.733", "S 1.906 1.389 10.208", "Zn 0.000 2.971 13.146", "S 1.906 4.085 12.671", "Zn 1.906 -0.044 14.601", "S 0.000 1.304 14.696", "Zn 0.000 2.668 16.609", "S 1.906 4.021 16.565", "Zn 1.906 -0.035 18.477", "S 0.000 1.315 18.498", "Zn 0.000 2.666 20.402", "S 1.906 4.013 20.391", "Zn 1.906 -0.031 22.298", "S 0.000 1.317 22.305"]}}, "perfect_crystal_r2SCAN": {"space_group": "F-43m (216)", "unstrained_cell_to_which_the_indices_refer": {"a_ang": 5.39, "b_ang": 5.39, "c_ang": 5.39, "alpha": 90.0, "beta": 90.0, "gamma": 90.0}, "bulk_modulus_at_fixed_shape_and_sites_GPa": 79, "unstrained_gap_eV": 2.71, "atoms": [{"element": "Zn", "neighbours_ang": "4 S at 2.334", "bader_charge_e": 0.97}, {"element": "S", "neighbours_ang": "4 Zn at 2.334", "bader_charge_e": -0.97}]}, "run_times": ["r²SCAN relaxation of the perfect crystal, in the DFT code (2 atoms): 7 s on 8 vCPUs (AMD EPYC).", "a search of paths of slip on the learned potential PET-MAD (14 atoms): 29 s on 16 vCPUs (AMD EPYC).", "r²SCAN single points of the perfect crystal, in the DFT code (24 atoms): 33 s on 8 vCPUs (AMD EPYC).", "r²SCAN relaxations and single points along a slip, in the DFT code, 3 runs (24 atoms): 149 to 861 s each on 16 vCPUs (AMD EPYC, Intel Xeon 6975P-C).", "HSE06 single points on r²SCAN's structures, in the DFT code (24 atoms): 183 s on 16 vCPUs (AMD EPYC).", "PBEsol search for the perfect crystal's volume, in the DFT code (2 atoms): 4 s on 8 vCPUs (AMD EPYC).", "PBEsol single points on r²SCAN's structures, in the DFT code (24 atoms): 51 s on 16 vCPUs (AMD EPYC).", "LDA search for the perfect crystal's volume, in the DFT code (2 atoms): 4 s on 8 vCPUs (AMD EPYC).", "LDA single points on r²SCAN's structures, in the DFT code (24 atoms): 61 s on 16 vCPUs (AMD EPYC)."]}